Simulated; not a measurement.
{"formula": "CmI2Cl", "space_group": "C2/m", "property": "magnetic ground state among collinear orders", "method": {"name": "r²SCAN+rVV10", "program": "dft", "known_error": "On compounds of Ce, Yb and the actinides in our tests, it told rightly whether a magnet has a net moment or is an antiferromagnet in 29 of 41, and gave moments to 30 of 43 that have no magnetic order."}, "notes": ["The moments are spins alone, and a site's is that within a sphere whose radius is about 0.4 of its atom's shortest bond.", "The values with spin–orbit coupling rest on a further run, with no atom moved and the spins started along c. All the others leave it out.", "Nearly all the compounds of Cm from which the hull is built are copies of like elements' compounds, so a missing competing phase is likelier than usual.", "The gap of a halide in r²SCAN+rVV10 is typically 25 to 35% too narrow, by our tests.", "With spin–orbit coupling a gap in r²SCAN+rVV10 is usually too narrow, so it needn't be nearer the real one than the gap without."], "caution": "Some of these results are doubtful; see the notes after them.", "structure": {"cell": {"a": 7.659, "b": 12.623, "c": 7.291, "beta": 108.99}, "sites": [["Cm", "4g", 0, 0.1617, 0], ["I", "8j", 0.2491, 0.1672, 0.7434], ["Cl", "4i", 0.1924, 0, 0.219]], "relaxed_in": "r²SCAN+rVV10", "starting_structure": "a guess, made by putting other elements into another crystal's structure, with its cell estimated from like compounds, by learned potentials and a fit to DFT's volumes"}, "values": {"magnetic_order": "antiferromagnetic", "kind_of_order_is_decided_in_this_method": true, "net_moment_μB_per_formula_unit": 0.0, "site_moments_μB": {"Cm": [6.67, -6.67]}, "with_spin_orbit": {"sizes_of_spin_moments_μB": {"Cm": 6.5}}, "without_it_on_the_same_k_points": {"sizes_of_spin_moments_μB": {"Cm": 6.67}}, "list_of_orders": [{"order": "the ground state's order (spins opposed in all of the Cm–Cm pairs at 4.09 Å, all at 4.43 Å and none at 7.29 Å)", "energy_meV_per_magnetic_atom": -8.0}, {"order": "spins opposed in all of the Cm–Cm pairs at 4.09 Å, all at 4.43 Å and all at 7.29 Å", "energy_meV_per_magnetic_atom": -8.0}, {"order": "spins opposed in all of the Cm–Cm pairs at 4.09 Å, half at 4.43 Å and all at 7.29 Å", "energy_meV_per_magnetic_atom": -6.0}, {"order": "spins opposed in all of the Cm–Cm pairs at 4.09 Å, half at 4.43 Å and none at 7.29 Å", "energy_meV_per_magnetic_atom": -5.9}, {"order": "parallel spins", "energy_meV_per_magnetic_atom": 0}]}, "ground_state": {"method": "r²SCAN+rVV10", "program": "dft", "energy_above_hull_meV_per_atom": 57}, "notes_on_the_results": {"notes": ["By their coarse meshes of k-points, the list's energies can be several meV off.", "Spins are opposed in all of the Cm–Cm pairs at 4.08 Å and in all at 4.43 Å. The spins form alternating (010) layers, 2.2 to 4.1 Å apart.", "This is the lowest state found from 17 collinear starts. The list's distances and energies, per Cm, are from rougher runs with fewer k-points, on the structure relaxed from parallel spins. With the two compared states relaxed and with the full k-points, this state lies 8.0 meV per Cm below parallel spins. The list leaves out further states, from −4.4 up."]}}